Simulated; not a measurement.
{"series": "Ordered monolayers: R–PO(OH)₂ → RPO₃H* + H*; bare tetragonal SrTiO₃(001), TiO₂-ended; 2.20 molecules per nm²", "what_changes": "the tail", "about": "These values are gathered from the members' own records, and the series may have further members that aren't given here. A pair of members is compared in the methods that have both. The methods disagree on it if two put it in opposite orders, each by more than any stated margin, and it's otherwise too close to tell if one is within that margin. Signs are counted likewise. A percentage is null where the mean size is within the margin. Agreement between methods doesn't show that they're right.", "quantities": [{"quantity": "the energy of the equation, per molecule, in eV", "methods_and_checks": ["Plane-wave PAW DFT in VASP 6.6.1, at 0 K with no vibrations. rev-vdW-DF2 relaxed the structures, and r²SCAN+rVV10, optB88-vdW and BEEF-vdW are single points on those. These calculations missed our marks against measured monolayers, as their changes of work function are off by 69 to 87%, mostly too negative, and their energies are unchecked. A second, harder search of 55 random layers found a packing over 0.1 eV lower for 3 of them, by up to 0.3 eV (16%). It moved their changes of work function, which depend strongly on the packing, by about 0.14 eV (12%) on average, and by up to 1.6 eV."], "members": [{"member": "R = butyl", "rev-vdW-DF2": -3.36, "r²SCAN+rVV10": -3.68, "optB88-vdW": -3.6, "BEEF-vdW": -2.94}, {"member": "R = phenyl", "rev-vdW-DF2": -3.31, "r²SCAN+rVV10": -3.65, "optB88-vdW": -3.53, "BEEF-vdW": -2.87}, {"member": "R = octyl", "rev-vdW-DF2": -3.54, "r²SCAN+rVV10": -3.87, "optB88-vdW": -3.87, "BEEF-vdW": -3.12}, {"member": "R = 1H,1H,2H,2H-perfluorodecyl", "rev-vdW-DF2": -3.57, "r²SCAN+rVV10": -4.04, "optB88-vdW": -4.13, "BEEF-vdW": -3.29}, {"member": "R = dodecyl", "rev-vdW-DF2": -3.79, "r²SCAN+rVV10": -4.14, "optB88-vdW": -4.31, "BEEF-vdW": -3.34}, {"member": "R = octadecyl", "rev-vdW-DF2": -4.29, "r²SCAN+rVV10": -4.59, "optB88-vdW": -4.99, "BEEF-vdW": -3.79}], "agreement": {"margin": 0.1, "all methods": {"on_each_member's_sign": {"agree": 6, "disagree": 0}, "on_each_pair's_order": {"agree": 12, "disagree": 0, "too_close_to_tell": 3}}, "r²SCAN+rVV10 against rev-vdW-DF2": {"on_each_member's_sign": {"agree": 6, "disagree": 0}, "on_each_pair's_order": {"agree": 12, "disagree": 0, "too_close_to_tell": 3}, "mean_difference": -0.352, "mean_absolute_difference_as_percent_of_the_mean_size": 9.7, "mean_absolute_difference_in_changes_between_members_as_percent_of_their_mean_size": 15.3}, "optB88-vdW against rev-vdW-DF2": {"on_each_member's_sign": {"agree": 6, "disagree": 0}, "on_each_pair's_order": {"agree": 13, "disagree": 0, "too_close_to_tell": 2}, "mean_difference": -0.428, "mean_absolute_difference_as_percent_of_the_mean_size": 11.8, "mean_absolute_difference_in_changes_between_members_as_percent_of_their_mean_size": 57.1}, "BEEF-vdW against rev-vdW-DF2": {"on_each_member's_sign": {"agree": 6, "disagree": 0}, "on_each_pair's_order": {"agree": 12, "disagree": 0, "too_close_to_tell": 3}, "mean_difference": 0.418, "mean_absolute_difference_as_percent_of_the_mean_size": 11.5, "mean_absolute_difference_in_changes_between_members_as_percent_of_their_mean_size": 19.5}}}, {"quantity": "the change of work function, in eV", "methods_and_checks": ["Plane-wave PAW DFT in VASP 6.6.1, at 0 K with no vibrations. rev-vdW-DF2 relaxed the structures, and r²SCAN+rVV10, optB88-vdW and BEEF-vdW are single points on those. These calculations missed our marks against measured monolayers, as their changes of work function are off by 69 to 87%, mostly too negative, and their energies are unchecked. A second, harder search of 55 random layers found a packing over 0.1 eV lower for 3 of them, by up to 0.3 eV (16%). It moved their changes of work function, which depend strongly on the packing, by about 0.14 eV (12%) on average, and by up to 1.6 eV."], "members": [{"member": "R = butyl", "rev-vdW-DF2": -0.67, "r²SCAN+rVV10": -0.61, "optB88-vdW": -0.66, "BEEF-vdW": -0.62}, {"member": "R = phenyl", "rev-vdW-DF2": -0.82, "r²SCAN+rVV10": -0.76, "optB88-vdW": -0.82, "BEEF-vdW": -0.76}, {"member": "R = octyl", "rev-vdW-DF2": -0.67, "r²SCAN+rVV10": -0.6, "optB88-vdW": -0.66, "BEEF-vdW": -0.61}, {"member": "R = 1H,1H,2H,2H-perfluorodecyl", "rev-vdW-DF2": -0.02, "r²SCAN+rVV10": 0.04, "optB88-vdW": -0.01, "BEEF-vdW": 0.03}, {"member": "R = dodecyl", "rev-vdW-DF2": -0.67, "r²SCAN+rVV10": -0.62, "optB88-vdW": -0.67, "BEEF-vdW": -0.63}, {"member": "R = octadecyl", "rev-vdW-DF2": -0.63, "r²SCAN+rVV10": -0.57, "optB88-vdW": -0.63, "BEEF-vdW": -0.59}], "agreement": {"margin": 0.3, "all methods": {"on_each_member's_sign": {"agree": 5, "disagree": 0, "too_close_to_tell": 1}, "on_each_pair's_order": {"agree": 5, "disagree": 0, "too_close_to_tell": 10}}, "r²SCAN+rVV10 against rev-vdW-DF2": {"on_each_member's_sign": {"agree": 5, "disagree": 0, "too_close_to_tell": 1}, "on_each_pair's_order": {"agree": 5, "disagree": 0, "too_close_to_tell": 10}, "mean_difference": 0.06, "mean_absolute_difference_as_percent_of_the_mean_size": 10.3, "mean_absolute_difference_in_changes_between_members_as_percent_of_their_mean_size": null}, "optB88-vdW against rev-vdW-DF2": {"on_each_member's_sign": {"agree": 5, "disagree": 0, "too_close_to_tell": 1}, "on_each_pair's_order": {"agree": 5, "disagree": 0, "too_close_to_tell": 10}, "mean_difference": 0.005, "mean_absolute_difference_as_percent_of_the_mean_size": 0.9, "mean_absolute_difference_in_changes_between_members_as_percent_of_their_mean_size": null}, "BEEF-vdW against rev-vdW-DF2": {"on_each_member's_sign": {"agree": 5, "disagree": 0, "too_close_to_tell": 1}, "on_each_pair's_order": {"agree": 5, "disagree": 0, "too_close_to_tell": 10}, "mean_difference": 0.05, "mean_absolute_difference_as_percent_of_the_mean_size": 8.6, "mean_absolute_difference_in_changes_between_members_as_percent_of_their_mean_size": null}}}]}